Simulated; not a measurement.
{"series": "The (110) films of Ir (fcc), with F on the upper face", "what_changes": "the thickness", "about": "These values are gathered from the members' own records, and the series may have further members that aren't given here. A pair of members is compared in the methods that have both. The methods disagree on it if two put it in opposite orders, each by more than any stated margin, and it's otherwise too close to tell if one is within that margin. Signs are counted likewise. A percentage is null where the mean size is within the margin. Agreement between methods doesn't show that they're right.", "quantities": [{"quantity": "the ballistic conductance per area along [1-10], in 1/(fΩ m²)", "methods_and_checks": ["Plane-wave DFT in VASP, for perfect, free-standing cuts through the crystal, relaxed in r²SCAN, and scaled to each other method's lattice. The cover has one atom in each repeat of the bare film, or 9.5 per nm². It's perfectly ordered, so it changes the bands but scatters nothing. Its atoms lie 2.7 Å apart, in rows that are 3.9 Å apart and run at 0° to [1-10] and 90° to [001]. PBEsol+SOC has spin–orbit coupling. Sizes are nominal. The ballistic conductance counts the open channels at 300 K, and isn't a resistivity. It hasn't been checked against measurements."], "members": [{"member": "0.68 nm, of Ir5F", "note": "It has moments in r²SCAN, unlike the bulk in these runs. r²SCAN tends to overestimate a metal's moments, so they may be too large or spurious. The methods differ by over half on the largest moment, which is part of their spread.", "r²SCAN": 1.22, "PBEsol": 1.57, "RPBE": 1.51, "PBEsol+SOC": 1.39}, {"member": "1.09 nm, of Ir8F", "note": "It has moments in r²SCAN, unlike the bulk in these runs. r²SCAN tends to overestimate a metal's moments, so they may be too large or spurious. The methods differ by over half on the largest moment, which is part of their spread. Of the bare film. A start with moments didn't settle or gave no result, so a lower magnetic state may be missed.", "r²SCAN": 1.27, "PBEsol": 1.35, "RPBE": 1.31, "PBEsol+SOC": 1.28}], "agreement": {"margin": 0.06, "all methods": {"on_each_member's_sign": {"agree": 2, "disagree": 0}, "on_each_pair's_order": {"agree": 0, "disagree": 0, "too_close_to_tell": 1}}, "PBEsol against r²SCAN": {"on_each_member's_sign": {"agree": 2, "disagree": 0}, "on_each_pair's_order": {"agree": 0, "disagree": 0, "too_close_to_tell": 1}, "mean_difference": 0.215, "mean_absolute_difference_as_percent_of_the_mean_size": 17.3, "mean_absolute_difference_in_changes_between_members_as_percent_of_their_mean_size": null}, "RPBE against r²SCAN": {"on_each_member's_sign": {"agree": 2, "disagree": 0}, "on_each_pair's_order": {"agree": 0, "disagree": 0, "too_close_to_tell": 1}, "mean_difference": 0.165, "mean_absolute_difference_as_percent_of_the_mean_size": 13.3, "mean_absolute_difference_in_changes_between_members_as_percent_of_their_mean_size": null}, "PBEsol+SOC against r²SCAN": {"on_each_member's_sign": {"agree": 2, "disagree": 0}, "on_each_pair's_order": {"agree": 0, "disagree": 0, "too_close_to_tell": 1}, "mean_difference": 0.09, "mean_absolute_difference_as_percent_of_the_mean_size": 7.2, "mean_absolute_difference_in_changes_between_members_as_percent_of_their_mean_size": null}}}, {"quantity": "the ballistic conductance per area along [001], in 1/(fΩ m²)", "methods_and_checks": ["Plane-wave DFT in VASP, for perfect, free-standing cuts through the crystal, relaxed in r²SCAN, and scaled to each other method's lattice. The cover has one atom in each repeat of the bare film, or 9.5 per nm². It's perfectly ordered, so it changes the bands but scatters nothing. Its atoms lie 2.7 Å apart, in rows that are 3.9 Å apart and run at 0° to [1-10] and 90° to [001]. PBEsol+SOC has spin–orbit coupling. Sizes are nominal. The ballistic conductance counts the open channels at 300 K, and isn't a resistivity. It hasn't been checked against measurements."], "members": [{"member": "0.68 nm, of Ir5F", "note": "It has moments in r²SCAN, unlike the bulk in these runs. r²SCAN tends to overestimate a metal's moments, so they may be too large or spurious. The methods differ by over half on the largest moment, which is part of their spread.", "r²SCAN": 0.851, "PBEsol": 1.0, "RPBE": 0.963, "PBEsol+SOC": 0.934}, {"member": "1.09 nm, of Ir8F", "note": "It has moments in r²SCAN, unlike the bulk in these runs. r²SCAN tends to overestimate a metal's moments, so they may be too large or spurious. The methods differ by over half on the largest moment, which is part of their spread. Of the bare film. A start with moments didn't settle or gave no result, so a lower magnetic state may be missed.", "r²SCAN": 0.82, "PBEsol": 0.898, "RPBE": 0.875, "PBEsol+SOC": 0.837}], "agreement": {"margin": 0.06, "all methods": {"on_each_member's_sign": {"agree": 2, "disagree": 0}, "on_each_pair's_order": {"agree": 0, "disagree": 0, "too_close_to_tell": 1}}, "PBEsol against r²SCAN": {"on_each_member's_sign": {"agree": 2, "disagree": 0}, "on_each_pair's_order": {"agree": 0, "disagree": 0, "too_close_to_tell": 1}, "mean_difference": 0.114, "mean_absolute_difference_as_percent_of_the_mean_size": 13.6, "mean_absolute_difference_in_changes_between_members_as_percent_of_their_mean_size": null}, "RPBE against r²SCAN": {"on_each_member's_sign": {"agree": 2, "disagree": 0}, "on_each_pair's_order": {"agree": 0, "disagree": 0, "too_close_to_tell": 1}, "mean_difference": 0.0835, "mean_absolute_difference_as_percent_of_the_mean_size": 10.0, "mean_absolute_difference_in_changes_between_members_as_percent_of_their_mean_size": null}, "PBEsol+SOC against r²SCAN": {"on_each_member's_sign": {"agree": 2, "disagree": 0}, "on_each_pair's_order": {"agree": 0, "disagree": 0, "too_close_to_tell": 1}, "mean_difference": 0.05, "mean_absolute_difference_as_percent_of_the_mean_size": 6.0, "mean_absolute_difference_in_changes_between_members_as_percent_of_their_mean_size": null}}}, {"quantity": "the adsorption energy over half a molecule, in eV", "methods_and_checks": ["Plane-wave DFT in VASP, for perfect, free-standing cuts through the crystal, relaxed in r²SCAN, and scaled to each other method's lattice. The cover has one atom in each repeat of the bare film, or 9.5 per nm². It's perfectly ordered, so it changes the bands but scatters nothing. Its atoms lie 2.7 Å apart, in rows that are 3.9 Å apart and run at 0° to [1-10] and 90° to [001]. PBEsol+SOC has spin–orbit coupling. Sizes are nominal. The ballistic conductance counts the open channels at 300 K, and isn't a resistivity. It hasn't been checked against measurements."], "members": [{"member": "0.68 nm, of Ir5F", "note": "It has moments in r²SCAN, unlike the bulk in these runs. r²SCAN tends to overestimate a metal's moments, so they may be too large or spurious. The methods differ by over half on the largest moment, which is part of their spread.", "r²SCAN": -2.96, "PBEsol": -2.88, "RPBE": -2.6}, {"member": "1.09 nm, of Ir8F", "note": "It has moments in r²SCAN, unlike the bulk in these runs. r²SCAN tends to overestimate a metal's moments, so they may be too large or spurious. The methods differ by over half on the largest moment, which is part of their spread. Of the bare film. A start with moments didn't settle or gave no result, so a lower magnetic state may be missed.", "r²SCAN": -2.95, "PBEsol": -2.87, "RPBE": -2.6}], "agreement": {"margin": 0.03, "all methods": {"on_each_member's_sign": {"agree": 2, "disagree": 0}, "on_each_pair's_order": {"agree": 0, "disagree": 0, "too_close_to_tell": 1}}, "PBEsol against r²SCAN": {"on_each_member's_sign": {"agree": 2, "disagree": 0}, "on_each_pair's_order": {"agree": 0, "disagree": 0, "too_close_to_tell": 1}, "mean_difference": 0.08, "mean_absolute_difference_as_percent_of_the_mean_size": 2.7, "mean_absolute_difference_in_changes_between_members_as_percent_of_their_mean_size": null}, "RPBE against r²SCAN": {"on_each_member's_sign": {"agree": 2, "disagree": 0}, "on_each_pair's_order": {"agree": 0, "disagree": 0, "too_close_to_tell": 1}, "mean_difference": 0.355, "mean_absolute_difference_as_percent_of_the_mean_size": 12.0, "mean_absolute_difference_in_changes_between_members_as_percent_of_their_mean_size": null}}}]}